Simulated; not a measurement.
{"series": "Core-level shifts of the host's atoms around a guest on a site of C next to Mg on a site of C in diamond", "what_changes": "the guest and the charge, and with them at times the shape or the kind of site", "about": "These values are gathered from the members' own records, and the series may have further members that aren't given here. A pair of members is compared in the methods that have both. The methods disagree on it if two put it in opposite orders, each by more than any stated margin, and it's otherwise too close to tell if one is within that margin. Signs are counted likewise. A percentage is null where the mean size is within the margin. Agreement between methods doesn't show that they're right.", "quantities": [{"quantity": "the C 1s shift of the defect's own C, or else of the one whose bonds it changes most, or if our count of bonds finds none, of the one within 5.5 Å that has the largest initial-state shift, against its own site in the perfect crystal (or, if it's on none, the mean of the sites), in eV", "methods_and_checks": ["Each is a ΔSCF shift in VASP, with a whole core hole, on r²SCAN's structure in a cell of 216 sites, and is positive for a higher binding energy. A small v is a vacancy. This method missed its lab check: r²SCAN's shifts of hosts' atoms were a mean 56% off those measured for the same bonds at surfaces, at interfaces and in films, mostly too large at charged defects and too small at neutral ones, and its shifts of guests were 89% off. That of Si–H in silicon had the wrong sign, and no metal's line was checked. With one k-point, atoms that should be alike beside a deep defect in silicon can differ in their places and shifts, and the most shifted of them is the one given. This host has shown the same error."], "members": [{"member": "Al_C–Mg_C(-1)", "note": "The C is on or near a site of its own, 1.9 Å from the nearest part of the defect, and has 3 C at 1.51 to 1.52 Å and 1 Al at 1.87 Å.", "r²SCAN": -3.22, "HSE06": -3.29, "PBEsol": -3.13}, {"member": "As_C–Mg_C(+1)", "note": "The C is on or near a site of its own, 1.8 Å from the nearest part of the defect, and has 3 C at 1.48 to 1.65 Å, 1 Mg at 1.84 Å and 1 As at 2.32 Å. Another C's initial-state shift in r²SCAN is the other way, +1.70 eV against this one's -0.26.", "r²SCAN": -0.85, "HSE06": -0.83, "PBEsol": -0.78}, {"member": "As_C–Mg_C(-1)", "note": "The C is on or near a site of its own, 1.8 Å from the nearest part of the defect, and has 3 C at 1.47 to 1.52 Å and 1 Mg at 1.82 Å.", "r²SCAN": -3.76, "HSE06": -3.87, "PBEsol": -3.62}, {"member": "B_C–Mg_C(-1)", "note": "The C is on or near a site of its own, 1.5 Å from the nearest part of the defect, and has 1 B at 1.52 Å, 3 C at 1.54 to 1.57 Å and 1 Mg at 2.40 Å.", "r²SCAN": -0.96, "HSE06": -0.97, "PBEsol": -0.98}, {"member": "Be_C–Mg_C(-2)", "note": "The C is on or near a site of its own, 1.6 Å from the nearest part of the defect, and has 3 C at 1.51 to 1.55 Å, 1 Be at 1.61 Å and 1 Mg at 2.25 Å.", "r²SCAN": -3.05, "HSE06": -3.11, "PBEsol": -2.98}, {"member": "Ge_C–Mg_C(0)", "note": "The C is on or near a site of its own, 1.8 Å from the nearest part of the defect, and has 3 C at 1.48 to 1.63 Å, 1 Mg at 1.83 Å and 1 Ge at 2.33 Å.", "r²SCAN": -1.88, "HSE06": -1.89, "PBEsol": -1.81}, {"member": "Mg_C–Mg_C(-2)", "note": "The C is on or near a site of its own, 1.8 Å from the nearest part of the defect, and has 3 C at 1.48 to 1.59 Å and 2 Mg at 1.82 to 2.28 Å.", "r²SCAN": -3.71, "HSE06": -3.78, "PBEsol": -3.62}], "agreement": {"margin": 0.1, "all methods": {"on_each_member's_sign": {"agree": 7, "disagree": 0}, "on_each_pair's_order": {"agree": 20, "disagree": 0, "too_close_to_tell": 1}}, "HSE06 against r²SCAN": {"on_each_member's_sign": {"agree": 7, "disagree": 0}, "on_each_pair's_order": {"agree": 20, "disagree": 0, "too_close_to_tell": 1}, "mean_difference": -0.0443, "mean_absolute_difference_as_percent_of_the_mean_size": 2.0, "mean_absolute_difference_in_changes_between_members_as_percent_of_their_mean_size": 3.7}, "PBEsol against r²SCAN": {"on_each_member's_sign": {"agree": 7, "disagree": 0}, "on_each_pair's_order": {"agree": 20, "disagree": 0, "too_close_to_tell": 1}, "mean_difference": 0.0729, "mean_absolute_difference_as_percent_of_the_mean_size": 3.2, "mean_absolute_difference_in_changes_between_members_as_percent_of_their_mean_size": 3.5}}}]}